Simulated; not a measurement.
{"material": "Aea2 Si₂CN₄(100) on Pnma Sn₂S₃(001)", "family": "junctions of semiconductors and insulators", "design": {"substrate": "Sn2S3", "film": "Si2CN4", "fit": 1}, "method": "One abrupt interface between two stoichiometric slabs in vacuum, at 0 K, with the film strained to the substrate. Indices are on the axes of each space group's standard setting. Each crystal was relaxed beforehand in r²SCAN+rVV10 in VASP. The learned potential PET-MAD ranked its faces and endings, and with D3 chose the arrangement, and but for magnetic metals and some other magnets set the film's thinning and inner displacements and each slab's far face, which DFT holds as they are. r²SCAN+rVV10 in our DFT code (PAW, 480 eV, dipole correction) relaxed up to 6 Å on each side of the interface, and the same atoms of each slab alone, for up to three pairs of endings. The values are those of the pair with the highest work of separation less the cost of its two cuts, which is the potential's less what the bare slabs gain in DFT. Band edges are those of the unstrained bulk crystals in HSE06, plus any spin–orbit shift from r²SCAN in VASP, lined up by the atoms' potentials in each slab's middle, and followed to the interface along any field there.", "check_against_measurements": {"summary": "The valence offsets were compared with published measurements on 103 pairs, whatever face was measured, and the conduction offsets on 40, many of them derived from measured gaps. They were 0.91 and 0.93 eV off (root mean square). Half of the valence offsets were within 0.38 eV, but 19 missed by over 1 eV, and the worst by 3.9 eV. Sorted afterwards, those with a face that is said to be made neutral by a partly filled plane, or with a warning of a field, did no better than predicting no change, and those with a gap of over 6 eV were about 1.2 eV off. The work and the dipole are unchecked. About a fifth of the library was added after this comparison: most of its magnets, ordered alloys and semimetals, every crystal of over 24 atoms, and those with Pr, Nd or a noble gas.", "properties": {"valence offset": {"bar": "missed, with a mean error in a change of 0.92 eV, against a bar of 0.35 and 1.76 for predicting no change", "least_change_taken_as_resolved": "0.95 eV"}, "conduction offset": {"bar": "missed, with a mean error in a change of 0.70 eV, against a bar of 0.35 and 1.42 for predicting no change", "least_change_taken_as_resolved": "0.95 eV"}}}, "known_limit": "Our DFT code often warns that a k-mesh, which is shifted off Γ, lacks the crystal's symmetry. For 107 bulk crystals with that warning, the HSE06 gaps were within 0.1 eV of VASP's. Its effect on the slabs is untested.", "warnings": ["Nothing tests how far the two crystals would react in time, or whether this interface could be grown. Other faces, endings or oxygen contents can give very different values."], "substrate": {"formula": "Sn2S3", "space_group": "Pnma", "lattice_lengths_A": [8.954, 3.755, 14.103], "face": "(001)", "cells_in_the_ending": 1, "outer_planes_before_relaxing": "S, Sn at 0.6 Å, S at 1.5 Å, Sn at 2.3 Å", "on_the_relaxed_bare_face": "each element's outermost atom lies at a depth of 0.0 Å for S and 0.7 Å for Sn", "hse06_gap_eV": 1.22, "r2scan_rvv10_gap_without_spin_orbit_coupling_eV": 0.81, "spin_orbit_coupling_included": true, "bare_ionisation_energy_eV": 5.61, "bare_electron_affinity_eV": 4.39}, "film": {"formula": "Si2CN4", "space_group": "Aea2", "lattice_lengths_A": [5.447, 13.937, 4.835], "face": "(100)", "cells_in_the_ending": 1, "outer_planes_before_relaxing": "SiN, CN₂ at 0.7 Å, SiN at 1.3 Å, SiN at 2.8 Å", "on_the_relaxed_bare_face": "each element's outermost atom lies at a depth of 0.0 Å for N, 0.5 Å for C and 0.5 Å for Si", "note": "The lattice lengths are the unstrained crystal's, and the bare levels the strained film's.", "hse06_gap_eV": 5.77, "r2scan_rvv10_gap_without_spin_orbit_coupling_eV": 4.9, "spin_orbit_coupling_included": false, "bare_ionisation_energy_eV": 7.69, "bare_electron_affinity_eV": 1.92}, "fit": "2 cells of Si₂CN₄(100) on 2 of Sn₂S₃(001), with [01-1] along [010], in 67.3 Å² and 178 atoms; the film is strained by +3.4% and −3.5% in the plane and +0.2% along its normal", "values": {"valence_offset_eV": -2.25, "conduction_offset_eV": 2.3, "work_of_separation_J_per_m2": 0.48, "shortest_distance_across_A": 2.2, "interface_dipole_eV": -0.17, "alignment": "straddling (type I), with the lower conduction edge in Sn₂S₃ and the higher valence edge in Sn₂S₃"}, "standard_errors": {}, "definitions": {"valence_offset_eV": "The film's valence edge less the substrate's.", "conduction_offset_eV": "The film's conduction edge less the substrate's.", "work_of_separation_J_per_m2": "The energy to part the interface into two relaxed slabs, with the film still strained.", "shortest_distance_across_A": "The shortest distance between an atom of the substrate and one of the film.", "interface_dipole_eV": "How far joining raises the film's levels against the substrate's, from where a common vacuum level puts them."}, "search": ["the learned potential PET-MAD, with D3's dispersion, relaxed 32 placings, and has a work of separation of 0.52 J/m² for this one", "Sn₂S₃ ends, before relaxing and in one cell of its face, in S, Sn at 0.6 Å, S at 1.5 Å, Sn at 2.3 Å", "Si₂CN₄ ends, before relaxing and in one cell of its face, in SiN, CN₂ at 0.7 Å, SiN at 1.3 Å, SiN at 2.8 Å"], "other_endings": [], "bonding": "shortest distance across 2.20 Å (N–Sn, the film's atom first); contacts within 1.17 times their covalent radii and 0.7 Å of both atoms' shortest: N–Sn 1.5 per nm² at 2.20 Å, Si–S 1.5 per nm² at 2.21 Å", "structure": {"cell_A": [[-7.51, 0.0, 0.0], [-3.755, -8.954, 0.0], [0.0, 0.0, 60.48]], "symbols": "S Sn S Sn S S Sn S Sn S S Sn S Sn S S Sn S Sn S S Sn S Sn S S Sn S Sn S S Sn S Sn S S Sn S Sn S S Sn S Sn S S Sn S Sn S S Sn S Sn S S Sn S Sn S S Sn S Sn S S Sn S Sn S S Sn S Sn S S Sn S Sn S N Si N C N Si N N Si N C N Si N N Si N C N Si N N Si N C N Si N N Si N C N Si N N Si N C N Si N N Si N C N Si N N Si N C N Si N N Si N C N Si N N Si N C N Si N N Si N C N Si N N Si N C N Si N N Si N C N Si N N Si N C N Si N", "substrate_atoms": 80, "positions_from_the_learned_potential_A": [[-4.7, -1.91, 6.95], [-6.57, -0.22, 7.67], [-6.58, -4.73, 8.42], [-4.7, -3.11, 9.16], [-4.7, -7.51, 9.94], [-6.57, -1.5, 9.96], [-6.57, -5.93, 10.69], [-4.69, -4.29, 11.45], [-4.69, -8.78, 12.33], [-6.57, -7.04, 12.95], [-6.57, -2.56, 14.02], [-4.69, -4.31, 14.64], [-4.69, -8.78, 15.51], [-6.57, -1.46, 16.28], [-6.57, -5.93, 16.95], [-4.69, -3.02, 17.06], [-4.69, -7.49, 17.74], [-6.57, -0.18, 18.51], [-6.57, -4.65, 19.38], [-4.69, -6.39, 20.0], [-4.69, -1.92, 21.07], [-6.57, -0.17, 21.69], [-6.57, -4.65, 22.56], [-4.69, -3.01, 23.33], [-4.69, -7.5, 24.01], [-6.57, -1.45, 24.12], [-6.57, -5.94, 24.79], [-4.69, -4.3, 25.56], [-4.69, -8.78, 26.43], [-6.57, -7.04, 27.05], [-6.57, -2.56, 28.12], [-4.69, -4.31, 28.74], [-4.69, -8.76, 29.6], [-6.59, -1.44, 30.39], [-6.63, -6.03, 31.01], [-4.67, -3.02, 31.14], [-4.76, -7.49, 31.86], [-6.58, -0.17, 32.63], [-6.5, -4.36, 33.72], [-4.71, -6.27, 34.07], [-0.94, -1.91, 6.95], [-2.82, -0.22, 7.67], [-2.82, -4.73, 8.42], [-8.45, -3.11, 9.16], [-8.45, -7.51, 9.94], [-2.82, -1.5, 9.96], [-2.82, -5.93, 10.69], [-8.45, -4.29, 11.45], [-8.45, -8.78, 12.33], [-10.33, -7.04, 12.95], [-2.82, -2.56, 14.02], [-8.45, -4.31, 14.64], [-8.45, -8.78, 15.51], [-2.82, -1.46, 16.28], [-2.82, -5.93, 16.95], [-8.45, -3.02, 17.06], [-8.45, -7.49, 17.74], [-2.82, -0.18, 18.51], [-2.82, -4.65, 19.38], [-8.45, -6.39, 20.0], [-0.94, -1.92, 21.07], [-2.82, -0.17, 21.69], [-2.82, -4.65, 22.56], [-8.45, -3.01, 23.33], [-8.45, -7.5, 24.01], [-2.82, -1.45, 24.12], [-2.82, -5.94, 24.79], [-8.45, -4.3, 25.56], [-8.45, -8.78, 26.43], [-10.33, -7.04, 27.05], [-2.82, -2.56, 28.12], [-8.45, -4.31, 28.74], [-8.47, -8.8, 29.58], [-2.8, -1.45, 30.37], [-2.78, -5.93, 31.14], [-8.46, -3.01, 31.14], [-8.42, -7.6, 31.82], [-2.82, -0.23, 32.65], [-2.88, -4.55, 33.35], [-8.37, -6.21, 34.08], [-5.34, -2.14, 53.53], [-4.45, -0.88, 53.07], [-2.81, -0.76, 53.24], [-1.69, -1.24, 53.13], [-8.08, -1.61, 53.04], [-6.63, -2.37, 52.51], [-8.89, -8.52, 52.24], [-6.3, -1.73, 50.89], [-5.97, -0.04, 50.77], [-3.65, -8.1, 50.58], [-2.93, -3.43, 50.31], [-4.08, -3.19, 50.05], [-5.7, -2.79, 49.68], [-8.59, -8.66, 49.52], [-5.72, -1.96, 48.16], [-4.74, -0.56, 48.02], [-3.09, -0.73, 47.67], [-1.99, -1.2, 47.5], [-0.88, -1.6, 47.34], [-6.91, -2.32, 46.95], [-9.11, -8.48, 46.79], [-6.3, -1.76, 45.45], [-5.98, -0.08, 45.29], [-3.7, -8.31, 44.91], [-2.93, -3.43, 44.74], [-4.03, -2.97, 44.57], [-5.68, -2.79, 44.22], [-8.54, -8.68, 44.08], [-5.72, -1.96, 42.7], [-4.74, -0.56, 42.56], [-3.09, -0.73, 42.21], [-1.99, -1.2, 42.04], [-0.88, -1.6, 41.88], [-6.91, -2.32, 41.49], [-9.11, -8.48, 41.33], [-6.3, -1.75, 40.01], [-5.95, -0.08, 39.82], [-3.59, -8.17, 39.38], [-2.96, -3.57, 39.47], [-4.16, -3.44, 39.47], [-5.61, -2.83, 38.9], [-8.48, -8.8, 38.66], [-5.68, -2.06, 37.38], [-4.76, -0.63, 37.08], [-3.14, -1.22, 36.88], [-2.04, -1.66, 36.74], [-0.91, -2.08, 36.57], [-7.04, -2.93, 36.83], [-9.05, -8.58, 35.9], [-7.22, -6.62, 53.53], [-6.33, -5.36, 53.07], [-4.69, -5.24, 53.24], [-3.57, -5.72, 53.13], [-9.96, -6.09, 53.04], [-8.51, -6.85, 52.51], [-7.01, -4.04, 52.24], [-8.18, -6.21, 50.89], [-7.85, -4.52, 50.77], [-1.77, -3.62, 50.58], [-4.81, -7.91, 50.31], [-5.96, -7.67, 50.05], [-7.57, -7.27, 49.68], [-6.71, -4.18, 49.52], [-7.6, -6.44, 48.16], [-6.62, -5.03, 48.02], [-4.97, -5.21, 47.67], [-3.87, -5.67, 47.5], [-2.75, -6.08, 47.34], [-8.79, -6.8, 46.95], [-7.23, -4.0, 46.79], [-8.17, -6.24, 45.45], [-7.85, -4.56, 45.29], [-1.82, -3.84, 44.91], [-4.81, -7.91, 44.74], [-5.91, -7.44, 44.57], [-7.56, -7.27, 44.22], [-6.67, -4.2, 44.08], [-7.6, -6.44, 42.7], [-6.62, -5.03, 42.56], [-4.97, -5.21, 42.21], [-3.87, -5.67, 42.04], [-2.75, -6.08, 41.88], [-8.79, -6.8, 41.49], [-7.23, -4.0, 41.33], [-8.16, -6.24, 39.95], [-7.87, -4.56, 39.82], [-1.77, -3.67, 39.48], [-4.78, -8.0, 39.37], [-5.96, -7.78, 39.39], [-7.51, -7.4, 38.82], [-6.79, -4.09, 38.47], [-7.4, -6.64, 37.26], [-6.35, -5.32, 37.14], [-4.74, -5.75, 37.4], [-3.61, -5.86, 36.98], [-9.97, -5.92, 36.64], [-8.72, -7.0, 36.12], [-6.69, -4.26, 35.88]], "relaxed_positions_A": [[-4.7, -1.91, 6.95], [-6.57, -0.22, 7.67], [-6.58, -4.73, 8.42], [-4.7, -3.11, 9.16], [-4.7, -7.51, 9.94], [-6.57, -1.5, 9.96], [-6.57, -5.93, 10.69], [-4.69, -4.29, 11.45], [-4.69, -8.78, 12.33], [-6.57, -7.04, 12.95], [-6.57, -2.56, 14.02], [-4.69, -4.31, 14.64], [-4.69, -8.78, 15.51], [-6.57, -1.46, 16.28], [-6.57, -5.93, 16.95], [-4.69, -3.02, 17.06], [-4.69, -7.49, 17.74], [-6.57, -0.18, 18.51], [-6.57, -4.65, 19.38], [-4.69, -6.39, 20.0], [-4.69, -1.92, 21.07], [-6.57, -0.17, 21.69], [-6.57, -4.65, 22.56], [-4.69, -3.01, 23.33], [-4.69, -7.5, 24.01], [-6.57, -1.45, 24.12], [-6.57, -5.94, 24.79], [-4.69, -4.3, 25.56], [-4.69, -8.78, 26.43], [-6.57, -7.04, 27.05], [-6.57, -2.56, 28.12], [-4.69, -4.31, 28.74], [-4.69, -8.77, 29.61], [-6.59, -1.45, 30.39], [-6.63, -6.03, 31.05], [-4.67, -3.03, 31.15], [-4.75, -7.51, 31.88], [-6.58, -0.19, 32.64], [-6.48, -4.39, 33.7], [-4.7, -6.3, 34.1], [-0.94, -1.91, 6.95], [-2.82, -0.22, 7.67], [-2.82, -4.73, 8.42], [-8.45, -3.11, 9.16], [-8.45, -7.51, 9.94], [-2.82, -1.5, 9.96], [-2.82, -5.93, 10.69], [-8.45, -4.29, 11.45], [-8.45, -8.78, 12.33], [-10.33, -7.04, 12.95], [-2.82, -2.56, 14.02], [-8.45, -4.31, 14.64], [-8.45, -8.78, 15.51], [-2.82, -1.46, 16.28], [-2.82, -5.93, 16.95], [-8.45, -3.02, 17.06], [-8.45, -7.49, 17.74], [-2.82, -0.18, 18.51], [-2.82, -4.65, 19.38], [-8.45, -6.39, 20.0], [-0.94, -1.92, 21.07], [-2.82, -0.17, 21.69], [-2.82, -4.65, 22.56], [-8.45, -3.01, 23.33], [-8.45, -7.5, 24.01], [-2.82, -1.45, 24.12], [-2.82, -5.94, 24.79], [-8.45, -4.3, 25.56], [-8.45, -8.78, 26.43], [-10.33, -7.04, 27.05], [-2.82, -2.56, 28.12], [-8.45, -4.31, 28.74], [-8.47, -8.8, 29.59], [-2.8, -1.45, 30.37], [-2.79, -5.95, 31.13], [-8.46, -3.02, 31.16], [-8.43, -7.61, 31.84], [-2.82, -0.24, 32.66], [-2.9, -4.55, 33.34], [-8.39, -6.2, 34.09], [-5.32, -2.14, 53.54], [-4.43, -0.89, 53.08], [-2.79, -0.76, 53.25], [-1.68, -1.25, 53.14], [-8.06, -1.62, 53.05], [-6.62, -2.38, 52.52], [-8.88, -8.52, 52.25], [-6.29, -1.73, 50.9], [-5.96, -0.05, 50.79], [-3.63, -8.1, 50.59], [-2.92, -3.44, 50.32], [-4.06, -3.19, 50.06], [-5.68, -2.79, 49.69], [-8.57, -8.66, 49.53], [-5.71, -1.97, 48.17], [-4.72, -0.56, 48.03], [-3.08, -0.74, 47.69], [-1.98, -1.2, 47.51], [-0.86, -1.61, 47.35], [-6.9, -2.33, 46.96], [-9.09, -8.48, 46.8], [-6.28, -1.76, 45.46], [-5.96, -0.09, 45.3], [-3.68, -8.32, 44.92], [-2.92, -3.44, 44.75], [-4.02, -2.97, 44.58], [-5.66, -2.8, 44.23], [-8.53, -8.68, 44.09], [-5.71, -1.97, 42.71], [-4.72, -0.56, 42.57], [-3.08, -0.74, 42.23], [-1.98, -1.2, 42.05], [-0.86, -1.61, 41.89], [-6.9, -2.33, 41.5], [-9.09, -8.48, 41.34], [-6.3, -1.75, 40.02], [-5.95, -0.08, 39.83], [-3.59, -8.15, 39.43], [-2.96, -3.56, 39.48], [-4.16, -3.44, 39.47], [-5.61, -2.83, 38.9], [-8.49, -8.79, 38.66], [-5.67, -2.06, 37.38], [-4.77, -0.62, 37.08], [-3.14, -1.2, 36.88], [-2.04, -1.64, 36.75], [-0.91, -2.08, 36.59], [-7.03, -2.92, 36.82], [-9.05, -8.58, 35.9], [-7.2, -6.62, 53.54], [-6.31, -5.36, 53.08], [-4.67, -5.24, 53.25], [-3.56, -5.72, 53.14], [-9.94, -6.09, 53.05], [-8.49, -6.85, 52.52], [-7.0, -4.05, 52.25], [-8.17, -6.21, 50.9], [-7.84, -4.52, 50.79], [-1.75, -3.63, 50.59], [-4.79, -7.92, 50.32], [-5.94, -7.67, 50.06], [-7.56, -7.27, 49.69], [-6.69, -4.18, 49.53], [-7.59, -6.44, 48.17], [-6.6, -5.04, 48.03], [-4.95, -5.21, 47.69], [-3.85, -5.68, 47.51], [-2.74, -6.08, 47.35], [-8.77, -6.8, 46.96], [-7.22, -4.01, 46.8], [-8.16, -6.24, 45.46], [-7.84, -4.56, 45.3], [-1.8, -3.84, 44.92], [-4.8, -7.91, 44.75], [-5.89, -7.45, 44.58], [-7.54, -7.28, 44.23], [-6.65, -4.21, 44.09], [-7.59, -6.44, 42.71], [-6.6, -5.04, 42.57], [-4.95, -5.21, 42.23], [-3.85, -5.68, 42.05], [-2.74, -6.08, 41.89], [-8.77, -6.8, 41.5], [-7.22, -4.01, 41.34], [-8.16, -6.24, 39.96], [-7.87, -4.55, 39.83], [-1.76, -3.65, 39.51], [-4.78, -8.0, 39.41], [-5.97, -7.8, 39.41], [-7.51, -7.4, 38.82], [-6.79, -4.1, 38.48], [-7.4, -6.64, 37.26], [-6.35, -5.32, 37.14], [-4.74, -5.74, 37.43], [-3.61, -5.86, 37.02], [-9.97, -5.93, 36.68], [-8.73, -7.0, 36.13], [-6.69, -4.25, 35.88]], "largest_force_eV_per_A": 0.075}, "run_times": ["structure search with the learned potential PET-MAD and D3 (178 atoms): 519 s on 16 vCPUs (AMD EPYC).", "r²SCAN+rVV10 potentials and edges of a bulk crystal in our DFT code, 2 runs (14 to 20 atoms): 5 to 20 s each on 16 vCPUs (AMD EPYC).", "HSE06 band edges of a bulk crystal in our DFT code (20 atoms): 7 s on 60 vCPUs (AMD EPYC).", "HSE06 band edges of a bulk crystal in our DFT code (14 atoms): 16 s on 16 vCPUs (AMD EPYC).", "r²SCAN+rVV10 relaxation of a slab in our DFT code, 3 runs (80 to 178 atoms): 51 to 184 s each on 16 vCPUs (AMD EPYC, Intel Xeon).", "r²SCAN+rVV10 single point of a slab in our DFT code, 3 runs (80 to 178 atoms): 68 to 255 s each on 16 vCPUs (Intel Xeon)."]}